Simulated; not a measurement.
{"formula": "Bi2IrO6", "space_group": "Pc", "property": "dielectric response", "method": {"name": "PBEsol+U (U = 2.5 eV on Ir) perturbation theory, at 0 K", "program": "dft", "known_error": "In our tests of PBEsol on magnetic insulators, nearly all with a U, the electronic permittivity was typically 17% above the measured one (17 crystals, whose mean errors ran from 5 to 40%), and the static one typically 15% off, mostly too high, and at worst by about 43% (19, many measured at room temperature), but no tested crystal had a moment on a 4d or 5d metal."}, "notes": ["HSE06, or a U, can also open a gap in a crystal that is really a metal, and an insulator's response then doesn't apply to it.", "The remaining notes are on the crystal's structure and ground state.", "Without a U, r²SCAN can turn an insulating oxide or halide with moments into a metal.", "The magnetic orders were compared without spin–orbit coupling, which is strong on Ir, and can change which is lowest.", "r²SCAN can give a metal moments that are too large, or that the real one lacks, and can choose the wrong order."], "caution": "Some of these results are doubtful; see the notes after them.", "structure": {"cell": {"a": 8.783, "b": 5.273, "c": 5.273, "beta": 106.88}, "sites": [["Bi", "2a", 0, 0.2373, 0], ["Bi", "2a", 0.3157, 0.2637, 0.6532], ["Ir", "2a", 0.6539, 0.2494, 0.2643], ["O", "2a", 0.1525, 0.0076, 0.8086], ["O", "2a", 0.159, 0.4916, 0.3129], ["O", "2a", 0.4325, 0.3274, 0.1432], ["O", "2a", 0.6019, 0.0486, 0.5361], ["O", "2a", 0.6997, 0.4483, 0.9863], ["O", "2a", 0.874, 0.1717, 0.3788]], "relaxed_in": "r²SCAN", "starting_structure": "a guess, made by putting other elements into another crystal's structure, and relaxing or resizing it with learned potentials"}, "values": {"static_permittivity": null, "electronic_permittivity": null, "ionic_permittivity": null, "refractive_index": null, "principal_refractive_indices": null, "birefringence": null, "reflectance_below_the_gap": null, "electronic_polarisability_Å3_per_formula_unit": null, "static_permittivity_tensor": null, "electronic_permittivity_tensor": null, "born_charges_e": null, "infrared_active_frequencies_cm-1": null, "permittivity_that_each_adds": null, "other_optical_frequencies_cm-1": null, "highest_polar_longitudinal_frequency_cm-1": null}, "ground_state": {"method": "r²SCAN", "program": "dft", "energy_above_hull_meV_per_atom": 16, "magnetic_order": "antiferromagnetic"}, "notes_on_the_results": {"notes": ["No permittivity is given. In r²SCAN the gap is under 0.3 eV, so the crystal was relaxed again in PBEsol+U, with a U of 2.5 eV on Ir. These results are for that crystal, and the structure that is given is the one from which it began. The new cell is 1.9% smaller. In PBEsol+U the crystal has no gap, so it screens a steady field completely.", "The crystal has no gap in r²SCAN, and a separate run found one of 0.63 eV in HSE06. Spin–orbit coupling, which is left out, may narrow or close this gap. In our tests on 266 insulators with bismuth, it took 0.45 eV off the gap in the median, and up to 1.7.", "The remaining notes are on the crystal's structure and ground state.", "Learned potentials relaxed some other structures of this formula and put them higher, and DFT didn't calculate them, so one may still be lower."]}, "run_times": {"this_property": ["PBEsol+U single point, 8 runs (18 atoms, spin-polarised): from 17 s (24 k-points, light settings) to 29 s (36 k-points) on 4 vCPUs (AMD EPYC), summing to 2.8 min.", "PBEsol+U single point (18 atoms, 400 k-points, spin-polarised): 73 s on 16 vCPUs (AMD EPYC).", "PBEsol+U search for the lowest filling of the orbitals, 2 runs (18 atoms, 12 k-points, spin-polarised, light settings): 18 to 21 s each on 4 vCPUs (AMD EPYC).", "PBEsol+U relaxation (18 atoms, 200 k-points, spin-polarised, 8 steps): 95 s on 16 vCPUs (AMD EPYC).", "PBEsol+U single point with band energies, 3 runs (18 atoms, 400 k-points, spin-polarised): from 57 s (bands at 15 k-points) to 1.8 min (bands at 517 k-points) on 16 vCPUs (AMD EPYC), summing to 3.8 min.", "Together these used 2.0 vCPU-hours."]}}